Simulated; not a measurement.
{"formula": "Cs2PbNb6Br18", "space_group": "R-3", "property": "orbital make-up of the electronic states", "method": {"name": "r²SCAN+rVV10, with Löwdin's projections of the states", "program": "our DFT code", "known_error": "In our tests on 61 crystals, our DFT code and VASP agreed within 0.05 eV on a centre and 1 point on a share nine times in ten, but another choice of orbitals often changes a share by 10 to 60% of itself, and typically moves a centre by 0.1 eV, or by 0.3 for an early metal's d and 0.7 for a metal's p."}, "notes": ["Our DFT code projects the states on free atoms' orbitals, made orthogonal by Löwdin's method, and our own script averages over energy, so counts and shares are approximate.", "A shell's centre is the mean energy of the middle 80% of its filled states, over all its element's atoms, and its marks are the means around their 10% and 90% points. Its count includes its share of the bonds, so a formally empty shell has one too.", "Energies are from the valence-band top, and states are counted down to −17 eV. A shell may have gaps between its marks, so its centre is a mean and needn't be a level. Weight in a distant band can pull a mark far out, and the centre too.", "The shares of the highest filled and the lowest empty state are means over any states that are degenerate with them. Those within 0.3 eV can differ, since a flatter band nearby can outweigh that state.", "The rest of the states lies in shells that aren't named, such as most elements' outer s, or in no orbital, as between the atoms. Most metals' empty p shells aren't projected on, so their neighbours' counts and shares take in part of that weight.", "The empty d shell of Cs isn't projected on, so the other atoms' shares take in part of that weight.", "These states are calculated without spin–orbit coupling, which would split Br 4p, Cs 5p and Pb 6p."], "caution": "The crystal's structure or ground state is in some doubt; see the notes after the results.", "values": {"filled_shells": {"Cs 5p": {"electrons_per_atom": 6.0, "centre_eV": -8.36, "lower_mark_eV": -8.4, "upper_mark_eV": -8.0}, "Pb 6s": {"electrons_per_atom": 2.0, "centre_eV": -7.42, "lower_mark_eV": -8.9, "upper_mark_eV": -1.7}, "Pb 6p": {"electrons_per_atom": 1.4, "centre_eV": null, "lower_mark_eV": null, "upper_mark_eV": -2.5}, "Nb 4d": {"electrons_per_atom": 4.0, "centre_eV": -2.76, "lower_mark_eV": null, "upper_mark_eV": -0.8}, "Br 4p": {"electrons_per_atom": 5.3, "centre_eV": -3.52, "lower_mark_eV": -5.3, "upper_mark_eV": -1.7}}, "shares_within_0.3_eV_of_the_valence_band_top_percent": {"Nb 4d": 62, "Br 4p": 34, "the rest": 5}, "shares_within_0.3_eV_of_the_conduction_band_bottom_percent": {"Nb 4d": 80, "Br 4p": 17, "the rest": 3}, "shares_of_the_highest_filled_state_percent": {"Nb 4d": 61, "Br 4p": 35, "the rest": 4}, "shares_of_the_lowest_empty_state_percent": {"Nb 4d": 78, "Br 4p": 17, "the rest": 5}}, "structure": {"cell": {"a": 9.914, "c": 27.388}, "sites": [["Cs", "6c", 0, 0, 0.2774], ["Pb", "3a", 0, 0, 0], ["Nb", "18f", 0.0324, 0.1861, 0.5439], ["Br", "18f", 0.0336, 0.2642, 0.9369], ["Br", "18f", 0.0394, 0.2288, 0.3919], ["Br", "18f", 0.063, 0.2511, 0.1658]], "relaxed_in": "r²SCAN+rVV10", "starting_structure": "a guess, made by putting other elements into another crystal's structure, and relaxing or resizing it with learned potentials"}, "ground_state": {"method": "r²SCAN+rVV10", "program": "our DFT code", "energy_above_hull_meV_per_atom": 0, "magnetic_order": "none"}, "notes_on_the_results": {"notes": ["Part of Pb 6p lies far down, among the s bands, which pull its lower mark down to −14.9 eV, and can pull its centre too, which comes out at −4.91 eV, so neither is given as a value.", "Part of Nb 4d lies far down, among the s bands, which pull its lower mark down to −7.3 eV, so that isn't given as a value.", "The highest energy at which Cs 5p holds most of the states is −8.28 eV, and the next band begins 0.10 eV above that.", "The remaining notes are on the crystal's structure and ground state.", "Spin–orbit coupling narrows the gap in r²SCAN+rVV10 little, if at all. In our tests on such compounds of Pb, Bi or Po, that gap was typically 20 to 30% narrower than HSE06's, which may itself be too wide."]}, "run_times": {"this_property": ["Our DFT code, r²SCAN+rVV10 single point with density of states (27 atoms, 3×3×3 k-mesh, 7×7×7 k-mesh for the density of states): 88 s on 16 vCPUs (Intel Xeon)."]}}